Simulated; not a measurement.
{"series": "Core-level shifts of the host's atoms around a guest on a site of S next to a vacancy of W in bulk 2H-WS₂", "what_changes": "the guest and the charge, and with them at times the shape or the kind of site", "about": "These values are gathered from the members' own records, and the series may have further members that aren't given here. A pair of members is compared in the methods that have both. The methods disagree on it if two put it in opposite orders, each by more than any stated margin, and it's otherwise too close to tell if one is within that margin. Signs are counted likewise. A percentage is null where the mean size is within the margin. Agreement between methods doesn't show that they're right.", "quantities": [{"quantity": "the W 4f shift of the defect's own W, or else of the one whose bonds it changes most, or if our count of bonds finds none, of the one within 5.5 Å that has the largest initial-state shift, against its own site in the perfect crystal (or, if it's on none, the mean of the sites), in eV", "methods_and_checks": ["Each is a ΔSCF shift in VASP, with a whole core hole, on r²SCAN's structure in a cell of 120 sites, and is positive for a higher binding energy. A small v is a vacancy. This method missed its lab check: r²SCAN's shifts of hosts' atoms were a mean 56% off those measured for the same bonds at surfaces, at interfaces and in films, mostly too large at charged defects and too small at neutral ones, and its shifts of guests were 89% off. That of Si–H in silicon had the wrong sign, and no metal's line was checked."], "members": [{"member": "C_S–v_W(-2)", "note": "The W is on or near a site of its own, 2.2 Å from the nearest part of the defect, and has 1 C at 2.25 Å and 5 S at 2.37 to 2.49 Å.", "r²SCAN": -0.91, "HSE06": -0.89, "PBEsol": -0.92}, {"member": "C_S–v_W(0)", "note": "The W is on or near a site of its own, 2.5 Å from the nearest part of the defect, and has 5 S at 2.26 to 2.39 Å. Another W's initial-state shift in r²SCAN is the other way, +0.22 eV against this one's -0.32.", "r²SCAN": -0.42, "HSE06": -0.41, "PBEsol": -0.4}], "agreement": {"margin": 0.1, "all methods": {"on_each_member's_sign": {"agree": 2, "disagree": 0}, "on_each_pair's_order": {"agree": 1, "disagree": 0}}, "HSE06 against r²SCAN": {"on_each_member's_sign": {"agree": 2, "disagree": 0}, "on_each_pair's_order": {"agree": 1, "disagree": 0}, "mean_difference": 0.015, "mean_absolute_difference_as_percent_of_the_mean_size": 2.3, "mean_absolute_difference_in_changes_between_members_as_percent_of_their_mean_size": 2.0}, "PBEsol against r²SCAN": {"on_each_member's_sign": {"agree": 2, "disagree": 0}, "on_each_pair's_order": {"agree": 1, "disagree": 0}, "mean_difference": 0.005, "mean_absolute_difference_as_percent_of_the_mean_size": 2.3, "mean_absolute_difference_in_changes_between_members_as_percent_of_their_mean_size": 6.1}}}, {"quantity": "the S 2p shift of any S that is bonded to H, or else of the defect's own S, or else of the one whose bonds it changes most, or if our count of bonds finds none, of the one within 5.5 Å that has the largest initial-state shift, against its own site in the perfect crystal (or, if it's on none, the mean of the sites), in eV", "methods_and_checks": ["Each is a ΔSCF shift in VASP, with a whole core hole, on r²SCAN's structure in a cell of 120 sites, and is positive for a higher binding energy. A small v is a vacancy. This method missed its lab check: r²SCAN's shifts of hosts' atoms were a mean 56% off those measured for the same bonds at surfaces, at interfaces and in films, mostly too large at charged defects and too small at neutral ones, and its shifts of guests were 89% off. That of Si–H in silicon had the wrong sign, and no metal's line was checked. In our tests on a few gas molecules, the frozen core of this PAW file for S made S 2p shifts about 6% larger than all-electron ΔSCF's in PySCF."], "members": [{"member": "C_S–v_W(-2)", "note": "The S is on or near a site of its own, 1.8 Å from the nearest part of the defect, and has 1 C at 1.79 Å and 2 W at 2.42 to 2.43 Å.", "r²SCAN": -0.17, "HSE06": -0.19, "PBEsol": -0.17}, {"member": "C_S–v_W(0)", "note": "The S is on or near a site of its own, 1.6 Å from the nearest part of the defect, and has 1 C at 1.80 Å and 2 W at 2.44 to 2.49 Å. Another S's initial-state shift in r²SCAN is the other way, -0.95 eV against this one's +0.99.", "r²SCAN": 1.05, "HSE06": 1.07, "PBEsol": 0.97}], "agreement": {"margin": 0.1, "all methods": {"on_each_member's_sign": {"agree": 2, "disagree": 0}, "on_each_pair's_order": {"agree": 1, "disagree": 0}}, "HSE06 against r²SCAN": {"on_each_member's_sign": {"agree": 2, "disagree": 0}, "on_each_pair's_order": {"agree": 1, "disagree": 0}, "mean_difference": 0.0, "mean_absolute_difference_as_percent_of_the_mean_size": 3.3, "mean_absolute_difference_in_changes_between_members_as_percent_of_their_mean_size": 3.3}, "PBEsol against r²SCAN": {"on_each_member's_sign": {"agree": 2, "disagree": 0}, "on_each_pair's_order": {"agree": 1, "disagree": 0}, "mean_difference": -0.04, "mean_absolute_difference_as_percent_of_the_mean_size": 6.6, "mean_absolute_difference_in_changes_between_members_as_percent_of_their_mean_size": 6.6}}}]}